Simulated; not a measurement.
{"formula": "Fr2Sb3", "space_group": "Fmmm", "property": "orbital make-up of the electronic states", "method": {"name": "r²SCAN+rVV10, with Löwdin's projections of the states", "program": "our DFT code", "known_error": "In our tests on 61 crystals, our DFT code and VASP agreed within 0.05 eV on a centre and 1 point on a share nine times in ten, but another choice of orbitals often changes a share by 10 to 60% of itself, and typically moves a centre by 0.1 eV, or by 0.3 for an early metal's d and 0.7 for a metal's p."}, "notes": ["Our DFT code projects the states on free atoms' orbitals, made orthogonal by Löwdin's method, and our own script averages over energy, so counts and shares are approximate.", "A shell's centre is the mean energy of the middle 80% of its filled states, over all its element's atoms, and its marks are the means around their 10% and 90% points. Its count includes its share of the bonds, so a formally empty shell has one too.", "Energies are from the valence-band top, and states are counted down to −17 eV. A shell may have gaps between its marks, so its centre is a mean and needn't be a level. Weight in a distant band can pull a mark far out, and the centre too.", "The shares of the highest filled and the lowest empty state are means over any states that are degenerate with them. Those within 0.3 eV can differ, since a flatter band nearby can outweigh that state.", "The rest of the states lies in shells that aren't named, such as most elements' outer s, or in no orbital, as between the atoms. Most metals' empty p shells aren't projected on, so their neighbours' counts and shares take in part of that weight.", "These states are calculated without spin–orbit coupling, which would split Sb 5p.", "The remaining notes are on the crystal's structure and ground state.", "Nearly all the compounds of Fr from which the hull is built are copies of like elements' compounds, so a missing competing phase is likelier than usual."], "caution": "The crystal's structure or ground state is in some doubt; see the notes after the results.", "structure": {"cell": {"a": 10.039, "b": 11.628, "c": 16.897}, "sites": [["Fr", "8f", 0.25, 0.25, 0.25], ["Fr", "8h", 0, 0.2436, 0], ["Sb", "8i", 0, 0, 0.3353], ["Sb", "16n", 0.2393, 0, 0.4179]], "relaxed_in": "r²SCAN+rVV10", "starting_structure": "a guess, made by putting other elements into another crystal's structure, with its cell estimated from like compounds, by learned potentials and a fit to DFT's volumes"}, "values": {"filled_shells": {"Sb 5s": {"electrons_per_atom": 1.7, "centre_eV": -9.08, "lower_mark_eV": -11.2, "upper_mark_eV": -5.3}, "Sb 5p": {"electrons_per_atom": 3.7, "centre_eV": -2.26, "lower_mark_eV": -6.4, "upper_mark_eV": -0.6}}, "shares_within_0.3_eV_of_the_valence_band_top_percent": {"Sb 5p": 93, "the rest": 7}, "shares_within_0.3_eV_of_the_conduction_band_bottom_percent": {"Sb 5p": 84, "Sb 5s": 3, "the rest": 13}, "shares_of_the_highest_filled_state_percent": {"Sb 5p": 96, "the rest": 4}, "shares_of_the_lowest_empty_state_percent": {"Sb 5p": 89, "the rest": 11}}, "ground_state": {"method": "r²SCAN+rVV10", "program": "our DFT code", "energy_above_hull_meV_per_atom": 18, "magnetic_order": "none"}, "notes_on_the_results": {"notes": ["The remaining notes are on the crystal's structure and ground state.", "In r²SCAN+rVV10, a gap as narrow as this crystal's is often half the real one, or less."]}, "run_times": {"this_property": ["Our DFT code, r²SCAN+rVV10 single point with density of states (10 atoms, 5×5×5 k-mesh, 8×8×8 k-mesh for the density of states): 94 s on 16 vCPUs (Intel Xeon)."]}}